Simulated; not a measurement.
{"property": "how strain changes a point defect's energies", "host": "rock-salt MgO", "formula": "MgO", "defect": "Li on a site of Mg", "symbol": "Li_Mg", "method": "Plane-wave PAW DFT, in a supercell of 160 sites with one k-point away from Γ, Gaussian smearing of 0.01 eV and no symmetry, at 0 K and without vibrations, dispersion or spin–orbit coupling. Each charge starts from its own lowest site, structure and spin, which a search of many sites, rebonded shapes and random moves had found in r²SCAN and HSE06, without strain and with an older build. HSE06 relaxed the atoms to 0.005 eV/Å without strain, and to 0.01 at each strain of the series. DD-r²SCAN, r²SCAN and HSEsol each moved the atoms again, without strain. Each method has its own lattice and elastic constants, and its cutoff's middle is 510 eV in HSE06, 570 eV in DD-r²SCAN, 570 eV in r²SCAN and 570 eV in HSEsol. DD-r²SCAN is a dielectric-dependent global hybrid on r²SCAN, whose 33.3% of exact exchange is the inverse of r²SCAN's optical permittivity. G₀W₀ gives only the slope of the host's gap, on r²SCAN's orbitals and lattice and among 6×6×6 k-points. Each relaxed cell was searched for lower electronic states, with an open shell's net spin held. A strained one starts from the unstrained structure and magnetic order, so another form may come lower under strain. Dipoles come from the stress less the perfect supercell's, averaged over the defect's own symmetry. Charged formation energies have Kumagai and Oba's correction, with r²SCAN's static permittivity and its slope in the strain. Their dipoles take the band edge's own slope, in place of the program's estimated offset.", "known_error": "Against measurements, and as a share of their mean size, HSE06 missed the volumes of 12 dopants in Si, Ge, GaAs and diamond by 20% on average, the pressure shifts of 16 levels in Si, Ge, GaAs and InP by 19%, and the traceless dipoles of 6 defects in Si and diamond by 26%, with every clear sign right. Most of those levels' shifts are largely the band's own. No other host was checked, and so no oxide or nitride.", "definitions": "Strain and stress are positive in tension. The conventional cell's a lies along x and its b in the plane of x and y, and tensors are listed as xx, yy, zz, yz, xz and xy. The elastic dipole is minus the formation energy's slope in the strain, with the atoms' chemical potentials fixed. The relaxation volume is that energy's slope in the pressure, where 1 Å³ is 6.24 meV/GPa. It's the crystal's change of volume at a fixed number of sites. An atom's listed neighbours are only its nearest, and may leave out bonds that are over about a tenth longer. A charged defect's values depend on where its electrons go, and have the Fermi level tied to the valence band's top unless they name the conduction band. Where a strain splits either edge, dipoles and slopes take its mean, while the series takes the highest valence state and the lowest conduction one. Under biaxial strain the crystal is a film on the named plane with a free face, and under uniaxial stress a bar along the named direction with free sides, both by linear elasticity. Planes or directions that are alike in HSE06 are listed apart where another method tells them apart. They may be alike only by chance. Otherwise that method's state has less symmetry, or a slight distortion was averaged away in HSE06, and then which of them is singled out is arbitrary. Slopes are for the printed orientation under each equivalent plane or direction. The series takes at each sign the one that lowers the energy most, as if the defect could turn. Each charge is oriented and turned by itself, so the difference of two charges' printed slopes needn't be a level's.", "notes": ["All the methods share a supercell and k-point that needn't have the host's symmetry. Where an unpaired electron has nearly equal orbitals to choose from, that can pick one or turn the dipole.", "r²SCAN has no value for the charge +1, since a carrier spread over the supercell.", "At a biaxial strain of +1% in HSE06, the charge +1 may have changed its form, as its spin moved.", "At a biaxial strain of +2% in HSE06, the charge +1 may have changed its form, as an atom moved 0.18 Å and its spin moved.", "r²SCAN has no value for the charge 0, since its spin was shared out differently."], "host_crystal": {"space_group": "Fm-3m", "a_b_c_Å": {"HSE06": [4.202, 4.202, 4.202], "DD-r²SCAN": [4.166, 4.166, 4.166], "r²SCAN": [4.204, 4.204, 4.204], "HSEsol": [4.175, 4.175, 4.175]}, "volume_per_atom_Å3": {"HSE06": 9.27, "DD-r²SCAN": 9.04, "r²SCAN": 9.29, "HSEsol": 9.1}, "bulk_modulus_GPa": {"HSE06": 167, "DD-r²SCAN": 181, "r²SCAN": 167, "HSEsol": 173}, "elastic_constants_in_HSE06_GPa": {"C11": 306, "C12": 97, "C44": 155}, "band_gap_eV": {"HSE06": 6.55, "DD-r²SCAN": 8.94, "r²SCAN": 5.69, "HSEsol": 6.69}, "gap_under_pressure_meV_per_GPa": {"HSE06": 64.5, "DD-r²SCAN": 64.7, "r²SCAN": 61.2, "HSEsol": 63.3, "G₀W₀": 73.0}, "dipole_to_add_per_unit_charge_for_the_conduction_band_in_HSE06_eV": [10.8, 10.8, 10.8, 0.0, 0.0, 0.0]}, "states": [{"charge": 1, "net_spin_μB": 2, "structure_in_HSE06": {"point_group_within_0.04_Å": "3m", "in_words": "One Li has 3 O at 1.98 to 1.99 Å, 3 O at 2.25 to 2.27 Å and 3 Mg at 2.72 to 2.73 Å, and lies 0.30 Å from a site of Mg, which in the perfect crystal has 6 neighbours at a mean 2.10 Å. The largest moments, in μB, are 0.53 on O, 0.51 on O and 0.49 on O.", "nearest_atoms_Å": ["Li 0.00 0.00 0.00", "O -0.17 1.97 -0.16", "O -0.17 -0.18 1.98", "O 1.97 -0.17 -0.16", "O -0.20 -0.21 -2.23", "O -2.24 -0.21 -0.19", "O -0.20 -2.25 -0.19", "Mg 1.93 1.92 -0.16", "Mg -0.16 1.92 1.93", "Mg 1.92 -0.17 1.93"]}, "Bader_charges_and_volumes_in_HSE06": "Li +0.89 e and 2.8 Å³; the perfect host's Mg +1.74 e and 4.5 Å³; the perfect host's O -1.74 e and 14.1 Å³", "elastic_dipole_eV": {"HSE06": [1.7, 1.7, 1.7, 1.9, 1.9, 1.9], "DD-r²SCAN": [3.9, 3.9, 1.3, 0.0, 0.0, 0.1], "HSEsol": [1.4, 1.4, 1.4, 1.9, 1.9, 1.9]}, "relaxation_volume_Å3": {"HSE06": 1.6, "DD-r²SCAN": 2.7, "HSEsol": 1.3}, "relaxation_volume_with_the_Fermi_level_at_the_conduction_band_Å3": {"HSE06": 11.9, "DD-r²SCAN": 13.1, "HSEsol": 11.4}, "slopes_of_the_formation_energy": {"meV_per_%_of_biaxial_strain": {"(0 0 1)": {"HSE06": -23, "DD-r²SCAN": -71, "HSEsol": -19}, "(0 1 0), (1 0 0)": {"HSE06": -23, "DD-r²SCAN": -29, "HSEsol": -19}}, "meV_per_%_of_strain_under_uniaxial_stress": {"[1 1 0]": {"HSE06": -31, "DD-r²SCAN": -34, "HSEsol": -29}, "[1 -1 0]": {"HSE06": 9, "DD-r²SCAN": -32, "HSEsol": 11}, "[1 0 -1], [0 1 -1]": {"HSE06": 9, "DD-r²SCAN": -14, "HSEsol": 11}, "[0 1 1], [1 0 1]": {"HSE06": -31, "DD-r²SCAN": -14, "HSEsol": -29}}}}, {"charge": 0, "net_spin_μB": 1, "structure_in_HSE06": {"point_group_within_0.04_Å": "4mm", "in_words": "One Li has 1 O at 1.97 Å, 5 O at 2.14 to 2.30 Å and 4 Mg at 2.81 Å, and lies 0.19 Å from a site of Mg, which in the perfect crystal has 6 neighbours at a mean 2.10 Å. The largest moments, in μB, are 0.63 on O.", "nearest_atoms_Å": ["Li 0.00 0.00 0.00", "O 1.97 0.00 0.00", "O -0.20 0.00 2.13", "O -0.20 2.14 0.00", "O -0.20 0.00 -2.14", "O -0.20 -2.14 0.00", "O -2.30 0.00 0.00", "Mg 1.89 2.08 0.00", "Mg 1.89 0.00 2.07", "Mg 1.89 0.00 -2.08", "Mg 1.89 -2.08 0.00"]}, "Bader_charges_and_volumes_in_HSE06": "Li +0.89 e and 2.9 Å³", "elastic_dipole_eV": {"HSE06": [0.9, 0.1, 0.1, 0.0, 0.0, 0.0], "DD-r²SCAN": [1.6, 0.6, 0.6, 0.0, 0.0, 0.0], "HSEsol": [0.5, -0.2, -0.2, 0.0, 0.0, 0.0]}, "relaxation_volume_Å3": {"HSE06": 0.4, "DD-r²SCAN": 0.8, "HSEsol": 0.1}, "slopes_of_the_formation_energy": {"meV_per_%_of_biaxial_strain": {"(0 0 1), (0 1 0)": {"HSE06": -9, "DD-r²SCAN": -18, "HSEsol": -4}, "(1 0 0)": {"HSE06": 3, "DD-r²SCAN": -3, "HSEsol": 7}}, "meV_per_%_of_strain_under_uniaxial_stress": {"[1 1 0], [1 -1 0], [1 0 -1], [1 0 1]": {"HSE06": -4, "DD-r²SCAN": -9, "HSEsol": -2}, "[0 1 1], [0 1 -1]": {"HSE06": 1, "DD-r²SCAN": -1, "HSEsol": 3}}}}, {"charge": -1, "net_spin_μB": 0, "structure_in_HSE06": {"point_group_within_0.1_Å": "m-3m", "in_words": "One Li has 6 O at 2.16 Å and 12 Mg at 2.92 Å, and lies on a site of Mg, which in the perfect crystal has 6 neighbours at a mean 2.10 Å.", "nearest_atoms_Å": ["Li 0.00 0.00 0.00", "O -2.16 0.00 0.00", "O 0.00 0.00 -2.16", "O 0.00 0.00 2.16", "O 0.00 -2.16 0.00", "O 2.16 0.00 0.00", "O 0.00 2.16 0.00", "Mg 0.00 2.07 2.07", "Mg 0.00 -2.07 2.07", "Mg 2.07 2.07 0.00", "Mg -2.07 -2.07 0.00", "Mg 0.00 -2.07 -2.07", "Mg 2.07 0.00 -2.07", "Mg 2.07 -2.07 0.00", "Mg -2.07 2.07 0.00", "Mg -2.07 0.00 2.07", "Mg -2.07 0.00 -2.07", "Mg 0.00 2.07 -2.07", "Mg 2.07 0.00 2.07"]}, "Bader_charges_and_volumes_in_HSE06": "Li +0.89 e and 2.9 Å³", "elastic_dipole_eV": {"HSE06": [0.3, 0.3, 0.3, 0.0, 0.0, 0.0], "DD-r²SCAN": [0.3, 0.3, 0.3, 0.0, 0.0, 0.0], "r²SCAN": [0.1, 0.1, 0.1, 0.0, 0.0, 0.0], "HSEsol": [0.2, 0.2, 0.2, 0.0, 0.0, 0.0]}, "relaxation_volume_Å3": {"HSE06": 0.3, "DD-r²SCAN": 0.3, "r²SCAN": 0.1, "HSEsol": 0.2}, "relaxation_volume_with_the_Fermi_level_at_the_conduction_band_Å3": {"HSE06": -10.0, "DD-r²SCAN": -10.1, "r²SCAN": -9.7, "HSEsol": -10.0}, "slopes_of_the_formation_energy": {"meV_per_%_of_biaxial_strain": {"(0 0 1), (0 1 0), (1 0 0)": {"HSE06": -4, "DD-r²SCAN": -5, "r²SCAN": -2, "HSEsol": -2}}, "meV_per_%_of_strain_under_uniaxial_stress": {"[1 1 0], [1 -1 0], [1 0 -1], [0 1 1], [1 0 1], [0 1 -1]": {"HSE06": -2, "DD-r²SCAN": -2, "r²SCAN": -1, "HSEsol": -1}}}}], "levels": [{"transition": "(+1/0)", "notes": ["In HSEsol it lies outside the gap."], "above_the_valence_band_eV": {"HSE06": 0.04, "DD-r²SCAN": 1.0, "HSEsol": 0.0}, "growth_of_its_distance_from_the_valence_band_meV_per_GPa": {"HSE06": -8, "DD-r²SCAN": -12, "HSEsol": -7}, "growth_of_its_distance_from_the_conduction_band_meV_per_GPa": {"HSE06": 72, "DD-r²SCAN": 76, "HSEsol": 71}}, {"transition": "(0/-1)", "above_the_valence_band_eV": {"HSE06": 0.38, "DD-r²SCAN": 1.4, "HSEsol": 0.33}, "growth_of_its_distance_from_the_valence_band_meV_per_GPa": {"HSE06": 0, "DD-r²SCAN": -3, "HSEsol": 1}, "growth_of_its_distance_from_the_conduction_band_meV_per_GPa": {"HSE06": 65, "DD-r²SCAN": 68, "HSEsol": 63}}], "agreement_of_the_methods": "Each of the defect's volumes and slopes has 3 to 4 methods. Of the 15 that aren't close to zero, they differ on the sign of 2 (the uniaxial slope for the charge +1 on [1 -1 0] and the uniaxial slope for the charge +1 on [1 0 -1]), and their range is a median 54% of the largest size. They agree on the order of the charges' volumes.", "series_in_HSE06": {"hydrostatic_pressure": {"volume_change_%": [-1.5, 0.0, 1.5], "pressure_GPa": [2.59, 0.0, -2.42], "band_gap_eV": [6.718, 6.554, 6.395], "charge_+1": {"change_in_formation_energy_meV": [21, 0, -25], "the_same_at_the_conduction_band_meV": [185, 0, -185], "mean_distance_from_Li_to_its_3_nearest_O_Å": [1.977, 1.987, 1.996]}, "charge_0": {"change_in_formation_energy_meV": [3, 0, -8], "mean_distance_from_Li_to_its_5_nearest_O_Å": [2.097, 2.11, 2.123]}, "charge_-1": {"change_in_formation_energy_meV": [3, 0, -6], "mean_distance_from_Li_to_its_6_nearest_O_Å": [2.143, 2.157, 2.171]}, "(+1/0)_above_the_valence_band_eV": [0.021, 0.039, 0.057], "(0/-1)_above_the_valence_band_eV": [0.377, 0.378, 0.379]}, "biaxial_strain_on_(0 0 1)_unless_another_is_named": {"strain_%": [-2.0, -1.0, 0.0, 1.0, 2.0], "stress_GPa": [-7.76, -3.63, 0.0, 3.2, 6.02], "volume_change_per_unit_strain": 1.36, "band_gap_eV": [6.792, 6.671, 6.554, 6.392, 6.232], "rise_of_the_valence_top_beyond_its_mean_slope_meV": [51, 29, 0, 15, 28], "charge_+1": {"change_in_formation_energy_meV": [71, 44, 0, -21, -62], "the_same_at_the_conduction_band_meV": [308, 160, 0, -183, -384], "mean_distance_from_Li_to_its_3_nearest_O_Å": [1.971, 1.979, 1.987, 2.002, 2.016]}, "charge_0": {"plane": ["(1 0 0)", "(1 0 0)", null, "(0 0 1)", "(0 0 1)"], "change_in_formation_energy_meV": [-19, -6, 0, -14, -38], "mean_distance_from_Li_to_its_5_nearest_O_Å": [2.073, 2.092, 2.11, 2.119, 2.128]}, "charge_-1": {"change_in_formation_energy_meV": [-65, -30, 0, -24, -57], "mean_distance_from_Li_to_its_6_nearest_O_Å": [2.132, 2.145, 2.157, 2.17, 2.182]}, "(+1/0)_above_the_valence_band_eV": [-0.05, -0.011, 0.039, 0.046, 0.063], "notes": ["At -2% and -1%, (+1/0) lies in the valence band, so the charge +1 isn't stable in the gap there, though the supercell holds it."], "(0/-1)_above_the_valence_band_eV": [0.331, 0.353, 0.378, 0.368, 0.358]}, "uniaxial_stress_along_[1 1 0]_unless_another_is_named": {"strain_%": [-1.0, 0.0, 1.0], "stress_GPa": [-3.36, 0.0, 3.15], "volume_change_per_unit_strain": 0.65, "band_gap_eV": [6.59, 6.554, 6.438], "rise_of_the_valence_top_beyond_its_mean_slope_meV": [33, 0, 45], "charge_+1": {"direction": ["[1 -1 0]", null, "[1 1 0]"], "change_in_formation_energy_meV": [14, 0, 11], "the_same_at_the_conduction_band_meV": [49, 0, -105], "mean_distance_from_Li_to_its_3_nearest_O_Å": [1.983, 1.987, 1.989]}, "charge_0": {"direction": ["[0 1 1]", null, "[1 1 0]"], "change_in_formation_energy_meV": [-3, 0, -13], "mean_distance_from_Li_to_its_5_nearest_O_Å": [2.102, 2.11, 2.115]}, "charge_-1": {"change_in_formation_energy_meV": [-33, 0, -49], "mean_distance_from_Li_to_its_6_nearest_O_Å": [2.151, 2.157, 2.163]}, "(+1/0)_above_the_valence_band_eV": [0.022, 0.039, 0.015], "(0/-1)_above_the_valence_band_eV": [0.348, 0.378, 0.342]}}, "run_times": ["HSE06 relaxation and search for lower states of the perfect supercell, in the DFT code (160 atoms): 27 s on one H100.", "HSE06 relaxation and search for lower states, in the DFT code, 3 runs (160 atoms): 24 to 58 s each on one H200.", "HSE06 relaxations and searches for lower states under strain of the perfect supercell, in the DFT code, 2 runs (160 atoms): 40 to 42 s each on one H100.", "HSE06 relaxations and searches for lower states under strain of the perfect supercell, in the DFT code, 4 runs (160 atoms): 38 to 85 s each on one H200.", "HSE06 relaxations and searches for lower states under strain, in the DFT code, 3 runs (160 atoms): 143 to 233 s each on one H200.", "DD-r²SCAN relaxation and search for lower states of the perfect supercell, in the DFT code (160 atoms): 33 s on one H200.", "DD-r²SCAN relaxation and search for lower states, in the DFT code (160 atoms): 96 s on one H100.", "DD-r²SCAN relaxation and search for lower states, in the DFT code, 2 runs (160 atoms): 38 to 44 s each on one H200.", "r²SCAN relaxation and search for lower states of the perfect supercell, in the DFT code (160 atoms): 104 s on 8 vCPUs (AMD EPYC).", "r²SCAN relaxation and search for lower states, in the DFT code, 3 runs (160 atoms): 93 to 337 s each on 8 vCPUs (AMD EPYC).", "HSEsol relaxation and search for lower states of the perfect supercell, in the DFT code (160 atoms): 41 s on one H200.", "HSEsol relaxation and search for lower states, in the DFT code, 3 runs (160 atoms): 34 to 67 s each on one H200."]}